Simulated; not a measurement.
{"formula": "InMo4Se8", "space_group": "F-43m", "property": "Bader charges", "method": {"name": "r²SCAN, with Bader's analysis of the density", "program": "our DFT code", "known_error": "In our tests on over 100 crystals, our DFT code's and VASP's mean charges of an element differed by 0.01 e in the median, and by about 0.3 e at most, in perchlorates, where our DFT code's match a calculation with all the electrons."}, "notes": ["Sites are numbered by element in the order of the structure's list, and are given only where an element's atoms differ by 0.05 e or more.", "A Bader charge is not an oxidation state: in a salt it's usually smaller, and in an alloy it also counts how the atoms share the space.", "Our own script averages the atoms' charges, and gives any maximum of the density on a bond between two like atoms of a non-metal or metalloid to those atoms.", "The remaining notes are on the crystal's structure and ground state.", "r²SCAN can choose the wrong magnetic order, or give one to a crystal that really has none."], "caution": "The crystal's structure or ground state is in some doubt; see the notes after the results.", "structure": {"cell": {"a": 10.394}, "sites": [["In", "4a", 0, 0, 0], ["Mo", "16e", 0.4011, 0.4011, 0.4011], ["Se", "16e", 0.1411, 0.1411, 0.1411], ["Se", "16e", 0.6335, 0.6335, 0.6335]], "relaxed_in": "r²SCAN", "starting_structure": "a guess, made by putting other elements into another crystal's structure, and relaxing or resizing it with learned potentials"}, "values": {"mean_charges_e": {"In": 1.11, "Mo": 1.05, "Se": -0.67}, "charges_of_unlike_sites_e": {"Se1": -0.76, "Se2": -0.57}, "mean_basin_volumes_Å3": {"In": 19.7, "Mo": 14.5, "Se": 25.4}}, "ground_state": {"method": "r²SCAN", "program": "our DFT code", "energy_above_hull_meV_per_atom": 36, "magnetic_order": "ferromagnetic", "kind_of_order_is_decided_in_this_method": false}, "notes_on_the_results": {"notes": ["The remaining notes are on the crystal's structure and ground state.", "The magnetic order is undecided, since the lowest states are too close to rank with confidence.", "A distortion to a lower symmetry strains the crystal by up to 1.0% and shifts atoms by up to 0.05 Å, which is averaged out in the structure that is given.", "In r²SCAN, a gap as narrow as this crystal's is often half the real one, or less."]}, "run_times": {"this_property": ["Our DFT code, r²SCAN single point with Bader charges (13 atoms, 5×5×5 k-mesh, spin-polarised): 3.0 min on 4 vCPUs (Intel Xeon)."]}}